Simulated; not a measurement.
{"material": "Fm-3m Al(111) on P6₃mc ZnS(0001)A [4H polytype]", "family": "metals on semiconductors and insulators", "design": {"substrate": "ZnS P6_3mc", "film": "Al", "fit": 1}, "method": "One abrupt interface between two stoichiometric slabs in vacuum, at 0 K, with the film strained to the substrate. Indices are on the axes of each space group's standard setting. Each crystal was relaxed beforehand in r²SCAN+rVV10 in VASP. The learned potential PET-MAD ranked its faces and endings, and with D3 chose the arrangement, and but for magnetic metals and some other magnets set the film's thinning and inner displacements and each slab's far face, which DFT holds as they are. r²SCAN+rVV10 in our DFT code (PAW, 480 eV, dipole correction) relaxed up to 6 Å on each side of the interface, and the same atoms of each slab alone, for up to three pairs of endings. The values are those of the pair with the highest work of separation less the cost of its two cuts, which is the potential's less what the bare slabs gain in DFT. Band edges are those of the unstrained bulk crystals in HSE06, plus any spin–orbit shift from r²SCAN in VASP, lined up by the atoms' potentials in each slab's middle, and followed to the interface along any field there.", "check_against_measurements": {"summary": "The barriers were compared with published measurements on 249 pairs, whatever face was measured and with a pair's two barriers related by its measured gap, and were 0.45 eV off for electrons and 0.53 for holes (root mean square), with the largest misses on wide gaps. Their differences between two substrates under one metal beat predicting none, though for electrons only narrowly without the gaps of over 5 eV, but those between two metals on one substrate didn't: they were 0.44 eV off against 0.38, though 70% of those measured at 0.2 eV or more had the right sign. The works were compared with those of 62 pairs, mostly from liquid drops on ceramics or glass and then raised by 28% (the median by which the solid metals' calculated surface energies exceed their liquids' measured surface tensions), and were 0.76 J/m² too high on average, most of all on nitrides, SiC and diamond, and their differences were worse than predicting none (1.04 against 0.54 J/m²). The dipole is unchecked. Where two metals' barriers were calculated to differ by 0.65 eV or more, the measured difference was typically a third of that, so a ranking of metals is the calculation's, and may not hold in real contacts. The 25 electron barriers that were calculated at 0.6 eV or less, with 1.5 eV or more for holes, were 0.5 eV too low on average. About a fifth of the library was added after this comparison: most of its magnets, ordered alloys and semimetals, every crystal of over 24 atoms, and those with Pr, Nd or a noble gas. Eleven electron barriers with those metals, seven of them Cr's, were then 0.77 eV off, or 0.43 without Cr on BN, which was 2.2 eV too low. Three more were stopped unfinished.", "properties": {"electron barrier": {"bar": "missed, with an error in a change of substrate of 0.63 eV, against a bar of 0.40 and 1.31 for predicting no change", "least_change_taken_as_resolved": "0.65 eV"}, "hole barrier": {"bar": "missed, with an error in a change of substrate of 0.80 eV, against a bar of 0.40 and 1.71 for predicting no change", "least_change_taken_as_resolved": "0.8 eV"}}, "failed": {"a barrier's change between two metals on one substrate": "an error of 0.44 eV, against a bar of 0.40 and 0.38 for predicting no change", "work of separation": "an error in a change of 1.04 J/m², against a bar of 0.45 and 0.54 for predicting no change"}}, "warnings": ["Nothing tests how far the two crystals would react in time, or whether this interface could be grown. Other faces, endings or oxygen contents can give very different values."], "caution": "Some of these results are doubtful; see the notes after them.", "substrate": {"formula": "ZnS", "space_group": "P6_3mc", "lattice_lengths_A": [3.796, 3.796, 12.425], "face": "(0001)A", "cells_in_the_ending": 4, "outer_planes_before_relaxing": "S, Zn₄ at 2.3 Å", "on_the_relaxed_bare_face": "each element's outermost atom lies at a depth of 0.0 Å for S and 1.4 Å for Zn", "hse06_gap_eV": 3.44, "r2scan_rvv10_gap_without_spin_orbit_coupling_eV": 2.73, "spin_orbit_coupling_included": true, "bare_ionisation_energy_eV": 6.93, "bare_electron_affinity_eV": 3.49}, "film": {"formula": "Al", "space_group": "Fm-3m", "lattice_lengths_A": [3.978, 3.978, 3.978], "face": "(111)", "cells_in_the_ending": 1, "outer_planes_before_relaxing": "Al, Al at 2.3 Å", "note": "The lattice lengths are the unstrained crystal's, and the bare levels the strained film's.", "bare_work_function_eV": 4.19}, "fit": "7 cells of Al(111) on 4 of ZnS(0001)A, with [12-3] along [11-20], in 49.9 Å² and 106 atoms; the film is strained by +2.0% and +2.0% in the plane and −1.4% along its normal", "values": {"electron_barrier_eV": 1.51, "hole_barrier_eV": 1.93, "work_of_separation_J_per_m2": 1.04, "shortest_distance_across_A": 2.28, "interface_dipole_eV": -0.81}, "standard_errors": {}, "definitions": {"electron_barrier_eV": "The substrate's conduction edge less the Fermi level.", "hole_barrier_eV": "The Fermi level less the substrate's valence edge.", "work_of_separation_J_per_m2": "The energy to part the interface into two relaxed slabs, with the film still strained.", "shortest_distance_across_A": "The shortest distance between an atom of the substrate and one of the film.", "interface_dipole_eV": "How far joining raises the film's levels against the substrate's, from where a common vacuum level puts them."}, "search": ["the learned potential PET-MAD, with D3's dispersion, relaxed 32 placings of 2 pairs of endings, and has a work of separation of 1.12 J/m² for this one", "ZnS(0001)A is made neutral by a partly filled outer plane, and ends, before relaxing and in 4 cells of its face, in S, Zn₄ at 2.3 Å", "this ZnS is the 4H polytype, with four planes of anions to a repeat"], "other_endings": ["in the same DFT with ZnS ending in another arrangement of the same planes, which ranks 0.04 J/m² behind: electron barrier 1.48 eV, hole barrier 1.96 eV, dipole −0.80 eV and work of separation 1.04 J/m², with a bare ionisation energy of 6.96 eV for ZnS and Al–S nearest across (its joined cell's furthest atom, of Zn, moved 0.64 Å; less sure, for a rearranged bare slab)"], "bonding": "shortest distance across 2.28 Å (Al–S, the film's atom first); contacts within 1.17 times their covalent radii and 0.7 Å of both atoms' shortest: Al–S 6.0 per nm² at 2.28 Å, Al–Zn 6.0 per nm² at 2.71–2.72 Å", "structure": {"cell_A": [[7.592, 0.0, 0.0], [-3.796, 6.575, 0.0], [0.0, 0.0, 50.4]], "symbols": "S S S Zn Zn Zn Zn S S S S Zn Zn Zn Zn S S S S Zn Zn Zn Zn S S S S Zn Zn Zn Zn S S S S Zn Zn Zn Zn S S S S Zn Zn Zn Zn S S S S Zn Zn Zn Zn S S S S Zn Zn Zn Zn S Al Al Al Al Al Al Al Al Al Al Al Al Al Al Al Al Al Al Al Al Al Al Al Al Al Al Al Al Al Al Al Al Al Al Al Al Al Al Al Al Al Al", "substrate_atoms": 64, "positions_from_the_learned_potential_A": [[1.86, 5.5, 6.75], [3.79, 2.16, 6.74], [-1.86, 5.51, 6.75], [3.79, 6.14, 7.68], [5.31, 3.52, 7.68], [3.8, 0.01, 7.62], [2.28, 3.52, 7.68], [-0.0, 0.02, 9.94], [-1.89, 3.28, 9.94], [3.8, 0.0, 9.97], [1.88, 3.28, 9.94], [5.68, 1.09, 10.73], [3.79, 4.39, 10.74], [1.91, 1.09, 10.73], [-0.0, 4.41, 10.73], [5.69, 1.1, 13.06], [3.8, 4.38, 13.06], [1.9, 1.1, 13.06], [0.0, 4.38, 13.06], [0.0, 0.0, 13.84], [-1.9, 3.29, 13.84], [0.0, 6.57, 13.84], [1.9, 3.29, 13.84], [0.0, 0.0, 16.16], [-1.9, 3.29, 16.16], [0.0, 6.57, 16.16], [1.9, 3.29, 16.16], [1.9, 5.48, 16.94], [3.8, 2.19, 16.94], [-1.9, 5.48, 16.94], [0.0, 2.19, 16.94], [1.9, 5.48, 19.27], [3.8, 2.19, 19.27], [-1.9, 5.48, 19.27], [0.0, 2.19, 19.27], [0.0, 0.0, 20.05], [-1.9, 3.29, 20.05], [0.0, 6.57, 20.05], [1.9, 3.29, 20.05], [0.0, 0.0, 22.37], [-1.9, 3.29, 22.37], [0.0, 6.57, 22.37], [1.9, 3.29, 22.37], [5.69, 1.1, 23.15], [3.8, 4.38, 23.15], [1.9, 1.1, 23.15], [0.0, 4.38, 23.15], [5.67, 1.09, 25.5], [3.79, 4.39, 25.43], [1.91, 1.08, 25.5], [0.01, 4.4, 25.5], [3.79, 6.55, 26.22], [5.67, 3.31, 26.22], [0.0, 6.57, 26.39], [1.93, 3.3, 26.22], [3.77, 6.48, 28.55], [5.63, 3.35, 28.54], [0.0, 6.57, 28.77], [1.99, 3.3, 28.54], [1.9, 5.43, 29.61], [3.83, 2.21, 29.62], [-1.93, 5.49, 29.62], [-0.0, 2.18, 28.77], [-0.0, 2.19, 31.07], [3.26, 5.94, 43.66], [3.81, 4.38, 41.36], [-2.7, 5.64, 39.1], [3.26, 5.95, 36.84], [3.8, 4.39, 34.53], [-2.67, 5.59, 32.19], [4.89, 1.25, 43.66], [1.64, 6.26, 41.36], [6.52, 0.94, 39.1], [4.89, 1.26, 36.84], [1.6, 6.17, 34.62], [6.34, 0.83, 32.43], [0.55, 5.0, 43.66], [1.1, 3.45, 41.36], [2.18, 4.7, 39.1], [0.55, 5.01, 36.84], [1.12, 3.42, 34.57], [2.21, 4.75, 32.19], [2.72, 3.13, 43.66], [3.27, 1.57, 41.36], [4.35, 2.82, 39.1], [2.72, 3.14, 36.84], [3.35, 1.59, 34.61], [4.29, 2.81, 32.19], [2.18, 0.31, 43.66], [-1.07, 5.32, 41.36], [3.8, 0.01, 39.1], [2.18, 0.32, 36.84], [-1.14, 5.4, 34.62], [3.81, 0.0, 32.23], [-2.16, 4.07, 43.66], [5.98, 2.51, 41.36], [-0.53, 3.76, 39.1], [-2.16, 4.08, 36.84], [5.98, 2.54, 34.57], [-0.53, 3.97, 32.42], [0.01, 2.19, 43.66], [0.55, 0.63, 41.36], [1.64, 1.88, 39.1], [0.01, 2.2, 36.84], [0.52, 0.62, 34.57], [1.81, 1.78, 32.42]], "relaxed_positions_A": [[1.86, 5.5, 6.75], [3.79, 2.16, 6.74], [-1.86, 5.51, 6.75], [3.79, 6.14, 7.68], [5.31, 3.52, 7.68], [3.8, 0.01, 7.62], [2.28, 3.52, 7.68], [-0.0, 0.02, 9.94], [-1.89, 3.28, 9.94], [3.8, 0.0, 9.97], [1.88, 3.28, 9.94], [5.68, 1.09, 10.73], [3.79, 4.39, 10.74], [1.91, 1.09, 10.73], [-0.0, 4.41, 10.73], [5.69, 1.1, 13.06], [3.8, 4.38, 13.06], [1.9, 1.1, 13.06], [0.0, 4.38, 13.06], [0.0, 0.0, 13.84], [-1.9, 3.29, 13.84], [0.0, 6.57, 13.84], [1.9, 3.29, 13.84], [0.0, 0.0, 16.16], [-1.9, 3.29, 16.16], [0.0, 6.57, 16.16], [1.9, 3.29, 16.16], [1.9, 5.48, 16.94], [3.8, 2.19, 16.94], [-1.9, 5.48, 16.94], [0.0, 2.19, 16.94], [1.9, 5.48, 19.27], [3.8, 2.19, 19.27], [-1.9, 5.48, 19.27], [0.0, 2.19, 19.27], [0.0, 0.0, 20.05], [-1.9, 3.29, 20.05], [0.0, 6.57, 20.05], [1.9, 3.29, 20.05], [0.0, 0.0, 22.37], [-1.9, 3.29, 22.37], [0.0, 6.57, 22.37], [1.9, 3.29, 22.37], [5.69, 1.1, 23.15], [3.8, 4.38, 23.15], [1.9, 1.1, 23.15], [0.0, 4.38, 23.15], [5.68, 1.09, 25.5], [3.8, 4.38, 25.43], [1.91, 1.08, 25.5], [0.01, 4.4, 25.5], [3.79, 6.55, 26.23], [5.67, 3.31, 26.23], [-0.0, 6.57, 26.37], [1.93, 3.3, 26.23], [3.77, 6.48, 28.54], [5.63, 3.35, 28.55], [-0.0, 6.57, 28.74], [1.99, 3.31, 28.54], [1.89, 5.44, 29.61], [3.83, 2.2, 29.6], [-1.93, 5.5, 29.6], [-0.0, 2.19, 28.76], [0.01, 2.19, 31.08], [3.26, 5.93, 43.71], [3.8, 4.37, 41.42], [-2.71, 5.63, 39.16], [3.26, 5.94, 36.9], [3.8, 4.38, 34.58], [-2.66, 5.61, 32.21], [4.89, 1.23, 43.71], [1.63, 6.25, 41.42], [6.51, 0.93, 39.16], [4.88, 1.24, 36.9], [1.61, 6.19, 34.64], [6.36, 0.83, 32.42], [0.55, 4.99, 43.71], [1.09, 3.43, 41.42], [2.17, 4.69, 39.16], [0.55, 5.0, 36.9], [1.1, 3.43, 34.59], [2.2, 4.74, 32.21], [2.72, 3.11, 43.71], [3.26, 1.55, 41.42], [4.34, 2.81, 39.16], [2.71, 3.12, 36.9], [3.32, 1.58, 34.64], [4.31, 2.81, 32.21], [2.17, 0.29, 43.71], [-1.08, 5.31, 41.42], [3.8, -0.01, 39.16], [2.17, 0.3, 36.9], [-1.12, 5.37, 34.64], [3.82, 0.0, 32.28], [-2.16, 4.05, 43.71], [5.97, 2.49, 41.42], [-0.54, 3.75, 39.16], [-2.17, 4.06, 36.9], [5.97, 2.51, 34.59], [-0.54, 3.96, 32.42], [0.01, 2.17, 43.71], [0.55, 0.61, 41.42], [1.63, 1.87, 39.16], [0.0, 2.18, 36.9], [0.53, 0.62, 34.6], [1.82, 1.8, 32.42]], "largest_force_eV_per_A": 0.011}, "notes_on_the_results": {"known_limit": "Against measurements of liquid metals on crystals with a gap, this method's works of separation did worse than predicting no change. They are those of ideal, clean faces, and can be many times the measured ones, above all on diamond, SiC and nitrides. ", "warnings": ["ZnS's bare levels, and so the dipole, are those of its partly filled plane, and may be far from a real surface's. So may the line-up, where the crystals hardly bond.", "Alone, the slab of ZnS has rearranged, moving an atom of S by 2.3 Å. Its bare levels are that slab's, and the work is measured against it."]}, "run_times": ["structure search with the learned potential PET-MAD and D3 (106 atoms): 240 s on 16 vCPUs (AMD EPYC).", "r²SCAN+rVV10 potentials and edges of a bulk crystal in our DFT code (8 atoms): 7 s on 16 vCPUs (AMD EPYC).", "HSE06 band edges of a bulk crystal in our DFT code (8 atoms): 20 s on 16 vCPUs (Intel Xeon).", "r²SCAN+rVV10 relaxation of a slab in our DFT code, 5 runs (42 to 106 atoms): 42 to 375 s each on 16 vCPUs (AMD EPYC, Intel Xeon).", "r²SCAN+rVV10 single point of a slab in our DFT code, 5 runs (42 to 106 atoms): 32 to 228 s each on 16 vCPUs (AMD EPYC, Intel Xeon)."]}